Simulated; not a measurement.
{"formula": "La2AuAl7", "space_group": "P4mm", "property": "Bader charges", "method": {"name": "r²SCAN, with Bader's analysis of the density", "program": "our DFT code", "known_error": "In our tests on over 100 crystals, our DFT code's and VASP's mean charges of an element differed by 0.01 e in the median, and by about 0.3 e at most, in perchlorates, where our DFT code's match a calculation with all the electrons."}, "notes": ["Sites are numbered by element in the order of the structure's list, and are given only where an element's atoms differ by 0.05 e or more.", "A Bader charge is not an oxidation state: in a salt it's usually smaller, and in an alloy it also counts how the atoms share the space.", "Our own script averages the atoms' charges, and gives any maximum of the density on a bond between two like atoms of a non-metal or metalloid to those atoms.", "Electrons between the atoms, as in an electride, count as an atom's unless the density has a maximum there.", "The values leave out spin–orbit coupling."], "values": {"mean_charges_e": {"La": 1.4, "Au": -3.07, "Al": 0.04}, "charges_of_unlike_sites_e": {"La1": 1.35, "La2": 1.46, "Al1": 0.17, "Al2": -0.84, "Al3": -0.58, "Al4": -0.2, "Al5": 0.96}, "mean_basin_volumes_Å3": {"La": 23.4, "Au": 35.2, "Al": 18.3}}, "structure": {"cell": {"a": 4.366, "c": 11.027}, "sites": [["La", "1a", 0, 0, 0], ["La", "1b", 0.5, 0.5, 0.4948], ["Au", "1a", 0, 0, 0.6231], ["Al", "1a", 0, 0, 0.396], ["Al", "1b", 0.5, 0.5, 0.1187], ["Al", "1b", 0.5, 0.5, 0.8874], ["Al", "2c", 0.5, 0, 0.2543], ["Al", "2c", 0.5, 0, 0.7467]], "relaxed_in": "r²SCAN", "starting_structure": "a guess, made by putting other elements into another crystal's structure, and relaxing or resizing it with learned potentials"}, "ground_state": {"method": "r²SCAN", "program": "our DFT code", "energy_above_hull_meV_per_atom": 0, "magnetic_order": "none"}, "run_times": {"this_property": ["Our DFT code, r²SCAN single point with Bader charges (10 atoms, 384 k-points): 22 s on 4 vCPUs (AMD EPYC)."]}}